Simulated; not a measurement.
{"property": "how strain changes a point defect's energies", "host": "silicon", "formula": "Si", "defect": "S on a site of Si paired with S on a site of Si", "symbol": "S_Si–S_Si", "method": "Plane-wave PAW DFT, in a supercell of 256 sites with one k-point away from Γ, Gaussian smearing of 0.01 eV and no symmetry, at 0 K and without vibrations, dispersion or spin–orbit coupling. Each charge starts from its own lowest site, structure and spin, which a search of many sites, rebonded shapes and random moves had found in r²SCAN and HSE06, without strain and with an older build. HSE06 relaxed the atoms to 0.005 eV/Å without strain, and to 0.01 at each strain of the series. DD-r²SCAN and r²SCAN each moved the atoms again, without strain. Each method has its own lattice and elastic constants, and its cutoff's middle is 390 eV in HSE06, 450 eV in DD-r²SCAN and 450 eV in r²SCAN. DD-r²SCAN is a dielectric-dependent global hybrid on r²SCAN, whose 8.5% of exact exchange is the inverse of r²SCAN's optical permittivity. G₀W₀ gives only the slope of the host's gap, on r²SCAN's orbitals and lattice and among 6×6×6 k-points, and warned that its gap or screening isn't converged. Each relaxed cell was searched for lower electronic states, with an open shell's net spin held. A strained one starts from the unstrained structure and magnetic order, so another form may come lower under strain. Dipoles come from the stress less the perfect supercell's, averaged over the defect's own symmetry. Charged formation energies have Kumagai and Oba's correction, with r²SCAN's static permittivity and its slope in the strain. Their dipoles take the band edge's own slope, in place of the program's estimated offset.", "known_error": "Against measurements, and as a share of their mean size, HSE06 missed the volumes of 12 dopants in Si, Ge, GaAs and diamond by 20% on average, the pressure shifts of 16 levels in Si, Ge, GaAs and InP by 19%, and the traceless dipoles of 6 defects in Si and diamond by 26%, with every clear sign right. Most of those levels' shifts are largely the band's own. No other host was checked, and so no oxide or nitride.", "definitions": "Strain and stress are positive in tension. The conventional cell's a lies along x and its b in the plane of x and y, and tensors are listed as xx, yy, zz, yz, xz and xy. The elastic dipole is minus the formation energy's slope in the strain, with the atoms' chemical potentials fixed. The relaxation volume is that energy's slope in the pressure, where 1 Å³ is 6.24 meV/GPa. It's the crystal's change of volume at a fixed number of sites. An atom's listed neighbours are only its nearest, and may leave out bonds that are over about a tenth longer. A charged defect's values depend on where its electrons go, and have the Fermi level tied to the valence band's top unless they name the conduction band. Where a strain splits either edge, dipoles and slopes take its mean, while the series takes the highest valence state and the lowest conduction one. Under biaxial strain the crystal is a film on the named plane with a free face, and under uniaxial stress a bar along the named direction with free sides, both by linear elasticity. Slopes are for the printed orientation under each equivalent plane or direction. The series takes at each sign the one that lowers the energy most, as if the defect could turn. Each charge is oriented and turned by itself, so the difference of two charges' printed slopes needn't be a level's.", "notes": [], "host_crystal": {"space_group": "Fd-3m", "a_b_c_Å": {"HSE06": [5.439, 5.439, 5.439], "DD-r²SCAN": [5.438, 5.438, 5.438], "r²SCAN": [5.444, 5.444, 5.444]}, "volume_per_atom_Å3": {"HSE06": 20.11, "DD-r²SCAN": 20.1, "r²SCAN": 20.17}, "bulk_modulus_GPa": {"HSE06": 98, "DD-r²SCAN": 99, "r²SCAN": 97}, "elastic_constants_in_HSE06_GPa": {"C11": 169, "C12": 63, "C44": 81}, "band_gap_eV": {"HSE06": 1.14, "DD-r²SCAN": 1.13, "r²SCAN": 0.77}, "gap_under_pressure_meV_per_GPa": {"HSE06": -17.8, "DD-r²SCAN": -17.0, "r²SCAN": -17.7, "G₀W₀": -15.4}, "dipole_to_add_per_unit_charge_for_the_conduction_band_in_HSE06_eV": [-1.7, -1.7, -1.7, 0.0, 0.0, 0.0]}, "states": [{"charge": 2, "net_spin_μB": 0, "structure_in_HSE06": {"point_group_within_0.04_Å": "-3m", "in_words": "One S has 3 Si at 2.29 Å, and lies 0.39 Å from a site of Si, which in the perfect crystal has 4 neighbours at a mean 2.35 Å. A second has the same distances.", "nearest_atoms_Å": ["S -0.91 0.91 0.91", "S 0.91 -0.91 -0.91", "Si 0.61 2.12 2.12", "Si -0.61 -2.12 -2.12", "Si 2.12 0.61 -2.12", "Si -2.12 2.12 -0.61", "Si 2.12 -2.12 0.61", "Si -2.12 -0.61 2.12"]}, "Bader_charges_and_volumes_in_HSE06": "S -1.37 e and 27.1 Å³; S -1.37 e and 27.1 Å³", "elastic_dipole_eV": {"HSE06": [0.7, 0.7, 0.7, 6.5, -6.5, -6.5], "DD-r²SCAN": [0.7, 0.7, 0.7, 6.5, -6.5, -6.5], "r²SCAN": [0.8, 0.8, 0.8, 6.4, -6.4, -6.4]}, "relaxation_volume_Å3": {"HSE06": 1.1, "DD-r²SCAN": 1.1, "r²SCAN": 1.3}, "relaxation_volume_with_the_Fermi_level_at_the_conduction_band_Å3": {"HSE06": -4.6, "DD-r²SCAN": -4.3, "r²SCAN": -4.3}, "slopes_of_the_formation_energy": {"meV_per_%_of_biaxial_strain": {"(0 0 1), (0 1 0), (1 0 0)": {"HSE06": -8, "DD-r²SCAN": -9, "r²SCAN": -10}}, "meV_per_%_of_strain_under_uniaxial_stress": {"[1 1 0], [1 0 1], [0 1 -1]": {"HSE06": 65, "DD-r²SCAN": 65, "r²SCAN": 63}, "[1 -1 0], [1 0 -1], [0 1 1]": {"HSE06": -73, "DD-r²SCAN": -73, "r²SCAN": -73}}}}, {"charge": 1, "net_spin_μB": 1, "structure_in_HSE06": {"point_group_within_0.04_Å": "-3m", "in_words": "One S has 3 Si at 2.29 Å, and lies 0.40 Å from a site of Si, which in the perfect crystal has 4 neighbours at a mean 2.35 Å. A second has the same distances.", "nearest_atoms_Å": ["S -0.91 -0.91 0.91", "S 0.91 0.91 -0.91", "Si -2.11 0.63 2.11", "Si -2.11 -2.11 -0.63", "Si -0.63 2.11 -2.11", "Si 2.11 2.11 0.63", "Si 2.11 -0.63 -2.11", "Si 0.63 -2.11 2.11"]}, "Bader_charges_and_volumes_in_HSE06": "S -1.34 e and 27.0 Å³; S -1.34 e and 27.0 Å³", "elastic_dipole_eV": {"HSE06": [-0.3, -0.3, -0.3, -4.5, -4.5, 4.5], "DD-r²SCAN": [-0.1, -0.1, -0.1, -4.5, -4.5, 4.5], "r²SCAN": [-0.1, -0.1, -0.1, -4.4, -4.4, 4.4]}, "relaxation_volume_Å3": {"HSE06": -0.4, "DD-r²SCAN": -0.2, "r²SCAN": -0.1}, "relaxation_volume_with_the_Fermi_level_at_the_conduction_band_Å3": {"HSE06": -3.3, "DD-r²SCAN": -2.9, "r²SCAN": -2.9}, "slopes_of_the_formation_energy": {"meV_per_%_of_biaxial_strain": {"(0 0 1), (0 1 0), (1 0 0)": {"HSE06": 3, "DD-r²SCAN": 2, "r²SCAN": 1}}, "meV_per_%_of_strain_under_uniaxial_stress": {"[1 1 0], [1 0 -1], [0 1 -1]": {"HSE06": -46, "DD-r²SCAN": -47, "r²SCAN": -46}, "[1 -1 0], [0 1 1], [1 0 1]": {"HSE06": 49, "DD-r²SCAN": 48, "r²SCAN": 47}}}}, {"charge": 0, "net_spin_μB": 0, "structure_in_HSE06": {"point_group_within_0.04_Å": "-3m", "in_words": "One S has 3 Si at 2.30 Å, and lies 0.40 Å from a site of Si, which in the perfect crystal has 4 neighbours at a mean 2.35 Å. A second has the same distances.", "nearest_atoms_Å": ["S -0.91 -0.91 0.91", "S 0.91 0.91 -0.91", "Si 2.11 -0.65 -2.11", "Si -0.65 2.11 -2.11", "Si -2.11 -2.11 -0.65", "Si 2.11 2.11 0.65", "Si 0.65 -2.11 2.11", "Si -2.11 0.65 2.11"]}, "Bader_charges_and_volumes_in_HSE06": "S -1.32 e and 27.0 Å³; S -1.32 e and 27.0 Å³", "elastic_dipole_eV": {"HSE06": [-1.3, -1.3, -1.3, -2.5, -2.5, 2.5], "DD-r²SCAN": [-1.2, -1.2, -1.2, -2.4, -2.4, 2.4], "r²SCAN": [-1.1, -1.1, -1.1, -2.4, -2.4, 2.4]}, "relaxation_volume_Å3": {"HSE06": -2.2, "DD-r²SCAN": -1.9, "r²SCAN": -1.8}, "slopes_of_the_formation_energy": {"meV_per_%_of_biaxial_strain": {"(0 0 1), (0 1 0), (1 0 0)": {"HSE06": 17, "DD-r²SCAN": 15, "r²SCAN": 14}}, "meV_per_%_of_strain_under_uniaxial_stress": {"[1 1 0], [1 0 -1], [0 1 -1]": {"HSE06": -19, "DD-r²SCAN": -19, "r²SCAN": -19}, "[1 -1 0], [0 1 1], [1 0 1]": {"HSE06": 34, "DD-r²SCAN": 33, "r²SCAN": 32}}}}], "levels": [{"transition": "(+2/+1)", "above_the_valence_band_eV": {"HSE06": 0.78, "DD-r²SCAN": 0.69, "r²SCAN": 0.44}, "growth_of_its_distance_from_the_valence_band_meV_per_GPa": {"HSE06": -9, "DD-r²SCAN": -8, "r²SCAN": -9}, "growth_of_its_distance_from_the_conduction_band_meV_per_GPa": {"HSE06": -8, "DD-r²SCAN": -9, "r²SCAN": -9}}, {"transition": "(+1/0)", "above_the_valence_band_eV": {"HSE06": 1.03, "DD-r²SCAN": 0.95, "r²SCAN": 0.69}, "growth_of_its_distance_from_the_valence_band_meV_per_GPa": {"HSE06": -11, "DD-r²SCAN": -10, "r²SCAN": -11}, "growth_of_its_distance_from_the_conduction_band_meV_per_GPa": {"HSE06": -7, "DD-r²SCAN": -7, "r²SCAN": -7}}], "agreement_of_the_methods": "Each of the defect's volumes and slopes has 3 methods. Of the 16 that aren't close to zero, they agree on every sign, and their range is a median 5% of the largest size. They agree on the order of the charges' volumes.", "series_in_HSE06": {"hydrostatic_pressure": {"volume_change_%": [-1.5, 0.0, 1.5], "pressure_GPa": [1.52, 0.0, -1.42], "band_gap_eV": [1.109, 1.136, 1.162], "charge_+2": {"change_in_formation_energy_meV": [10, 0, -12], "the_same_at_the_conduction_band_meV": [-44, 0, 40], "mean_distance_from_S_to_its_3_nearest_Si_Å": [2.274, 2.285, 2.297]}, "charge_+1": {"change_in_formation_energy_meV": [-5, 0, 1], "the_same_at_the_conduction_band_meV": [-32, 0, 27], "mean_distance_from_S_to_its_3_nearest_Si_Å": [2.283, 2.295, 2.308]}, "charge_0": {"change_in_formation_energy_meV": [-23, 0, 17], "mean_distance_from_S_to_its_3_nearest_Si_Å": [2.291, 2.304, 2.316]}, "(+2/+1)_above_the_valence_band_eV": [0.769, 0.784, 0.797], "(+1/0)_above_the_valence_band_eV": [1.014, 1.032, 1.048]}, "biaxial_strain_on_(0 0 1)_unless_another_is_named": {"strain_%": [-2.0, -1.0, 0.0, 1.0, 2.0], "stress_GPa": [-3.92, -1.9, 0.0, 1.8, 3.49], "volume_change_per_unit_strain": 1.26, "band_gap_eV": [0.89, 1.015, 1.136, 0.965, 0.799], "rise_of_the_valence_top_beyond_its_mean_slope_meV": [97, 46, 0, 86, 169], "what_spin–orbit_coupling_would_add_to_that_rise_meV": [0, 0, 0, -14, -16], "charge_+2": {"change_in_formation_energy_meV": [178, 93, 0, 155, 290], "the_same_at_the_conduction_band_meV": [-314, -149, 0, -187, -384], "mean_distance_from_S_to_its_3_nearest_Si_Å": [2.266, 2.276, 2.285, 2.295, 2.306]}, "charge_+1": {"change_in_formation_energy_meV": [12, 21, 0, 64, 86], "the_same_at_the_conduction_band_meV": [-234, -100, 0, -107, -251], "mean_distance_from_S_to_its_3_nearest_Si_Å": [2.274, 2.284, 2.295, 2.305, 2.314]}, "charge_0": {"change_in_formation_energy_meV": [-165, -55, 0, -28, -126], "mean_distance_from_S_to_its_3_nearest_Si_Å": [2.28, 2.292, 2.304, 2.312, 2.319]}, "(+2/+1)_above_the_valence_band_eV": [0.617, 0.712, 0.784, 0.694, 0.58], "(+1/0)_above_the_valence_band_eV": [0.856, 0.956, 1.032, 0.939, 0.82], "notes": ["At +2%, (+1/0) lies in the conduction band, so the charge 0 isn't stable in the gap there, though the supercell holds it."]}, "uniaxial_stress_along_[1 1 0]_unless_another_is_named": {"strain_%": [-1.0, 0.0, 1.0], "stress_GPa": [-1.76, 0.0, 1.7], "volume_change_per_unit_strain": 0.59, "band_gap_eV": [1.027, 1.136, 1.048], "rise_of_the_valence_top_beyond_its_mean_slope_meV": [74, 0, 40], "what_spin–orbit_coupling_would_add_to_that_rise_meV": [-13, 0, -5], "charge_+2": {"direction": ["[1 1 0]", null, "[1 -1 0]"], "change_in_formation_energy_meV": [80, 0, 2], "the_same_at_the_conduction_band_meV": [-138, 0, -174], "mean_distance_from_S_to_its_3_nearest_Si_Å": [2.279, 2.285, 2.288]}, "charge_+1": {"direction": ["[1 -1 0]", null, "[1 1 0]"], "change_in_formation_energy_meV": [11, 0, -11], "the_same_at_the_conduction_band_meV": [-98, 0, -99], "mean_distance_from_S_to_its_3_nearest_Si_Å": [2.288, 2.295, 2.298]}, "charge_0": {"direction": ["[1 -1 0]", null, "[1 1 0]"], "change_in_formation_energy_meV": [-63, 0, -24], "mean_distance_from_S_to_its_3_nearest_Si_Å": [2.296, 2.304, 2.306]}, "(+2/+1)_above_the_valence_band_eV": [0.714, 0.784, 0.771], "(+1/0)_above_the_valence_band_eV": [0.958, 1.032, 1.019]}}, "run_times": ["HSE06 relaxation and search for lower states of the perfect supercell, in the DFT code (256 atoms): 30 s on one H200.", "HSE06 relaxation and search for lower states, in the DFT code, 3 runs (256 atoms): 47 to 50 s each on one H200.", "HSE06 relaxations and searches for lower states under strain of the perfect supercell, in the DFT code, 2 runs (256 atoms): 59 to 105 s each on one H100.", "HSE06 relaxations and searches for lower states under strain of the perfect supercell, in the DFT code, 2 runs (256 atoms): 61 to 65 s each on one H200.", "HSE06 relaxations and searches for lower states under strain, in the DFT code, 3 runs (256 atoms): 240 to 267 s each on one H100.", "DD-r²SCAN relaxation and search for lower states of the perfect supercell, in the DFT code (256 atoms): 47 s on one H200.", "DD-r²SCAN relaxation and search for lower states, in the DFT code, 3 runs (256 atoms): 49 to 63 s each on one H200.", "r²SCAN relaxation and search for lower states of the perfect supercell, in the DFT code (256 atoms): 158 s on 16 vCPUs (AMD EPYC).", "r²SCAN relaxation and search for lower states, in the DFT code, 3 runs (256 atoms): 104 to 217 s each on 16 vCPUs (AMD EPYC)."]}